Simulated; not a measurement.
{"property": "local vibrational modes of a defect", "host": "α-Al₂O₃", "formula": "Al2O3", "defect": "C on a site of O paired with F on a site of O", "symbol": "C_O–F_O", "charge": "-3", "space_group_of_the_host": "R-3c", "series": ["Local modes of C on a site of O paired with another defect, in α-Al₂O₃", "Local modes of C_O–F_O in α-Al₂O₃, by charge", "Local modes of C_O–F_O(-3) across hosts"], "method": "Every value is calculated by DFT, and not measured, in the plane-wave PAW program VASP 6.6.1, and is in the meta-GGA r²SCAN unless it's under another method's name. The cell has 190 sites, on the lattice of r²SCAN in our DFT code, with one mean-value k-point, a cutoff of 500 eV and the PAW files Al, C_GW_new, F_GW_new and O_GW_new. Its charge has a uniform background, and its forces no correction for that. Each run began with a rough one in PBEsol, from neutral atoms, whose mismatch in charge can set off a BRMIX warning there. The form and spin that it starts from were the lowest at this charge in HSE06, in a search of many sites, shapes and spins in our DFT code, on an earlier build, in which this charge is stable for some Fermi levels. That leaves out states whose carrier spreads into the host's bands. Such a search misses a lower form in about 4% of cases. r²SCAN relaxed that start, and moved each light atom (C#1 and F#2) by ±0.02 Å along three axes. The other force constants began as the perfect supercell's in r²SCAN, with guessed springs for new bonds. Those that a local mode needs were then calculated, by further moves along it, until at least 95% of it lay along calculated moves. That analysis is by our own code. To compare methods, r²SCAN, the screened hybrid HSE06 and the GGAs PBEsol and RPBE were each set to relax the defect in a cell of 80 sites with one k-point, and to move it there along the highest of those modes, up to three (only the highest of a degenerate set), allowing for a small change in their shape. All keep that one lattice. Each method's own would change its values. There is no dispersion term, spin–orbit coupling, temperature or zero-point expansion of the lattice.", "lab_check": "For modes of heavier atoms, r²SCAN passed a check against 45 measured lines in semiconductors, with none in an oxide. It found no mode for one. Its harmonic values of the rest were 2.0% off on average and 9% at worst, and its changes between defects in one host were 8% off, with the right sign in 269 of the 270 that were over 3%. HSE06 was about 2% off, and PBEsol and RPBE 3 to 4% too low. Over both H and heavier atoms, 45 isotope shifts were 4.6% off. Most of the measured lines were read in abstracts, reviews and tables, and no mode in a gap of the host's bands was among them.", "known_error": "Most defects' modes in such crystals differ by under 3% between this cell and a smaller one. But among those for which the smaller was given up, as here, they differed by up to 15%, and no cell larger than this one was tried. Harder PAW files at 950 eV changed 115 defects' modes by 0.5% on average and 7% at most. Moving every atom changed three defects' by at most 0.2%. A mode near a band's edge can count as local in one cell and not in another, and one can be missed if it's weakly localised, above all in a gap, or if it lies mostly on a displaced neighbour. Under 1,000 cm⁻¹ HSE06's values, which come from its forces, are now and then rough. ", "definitions": "A local mode here lies outside the perfect crystal's phonon bands (over 1% above their top, or in a gap and 2.5% clear of them), and has at least 30% of its kinetic energy on the light atoms and their neighbours. The defect's other atoms may have modes of their own, which are given apart, and only where they were calculated and lie over 2% above the bands. The point group is that of the atoms within about 3 Å of the defect, to 0.05 Å. Modes that it makes degenerate are given as one, at their mean, since the cell's shape and its k-points can split them, and can lower the point group too. Wavenumbers are harmonic unless they're called anharmonic, and are for each element's commonest isotope. Whether a mode shows in infrared absorption or Raman scattering isn't calculated. A light atom's force constants and own wavenumbers are with every other atom held, along its three principal axes, and aren't lines of a spectrum. Its quartiles are those of the wavenumbers among which its kinetic energy along that axis is shared once all atoms move. Inside the host's bands these are rough, since they rest mostly on the perfect crystal's force constants, and are no sharp lines. A small v is a vacancy.", "notes": ["In the search this charge was not stable in r²SCAN, so it may not occur in equilibrium.", "A smaller cell, of 80 sites, was tried first and given up. A light atom's bond came out 0.9% off the search's."], "structure_in_r²SCAN": {"shape": "One C lies on a 4-fold site of O, with 5 Al at 1.89 to 2.07 Å. One Al lies between the sites, with 1 F at 1.89 Å, 2 O at 1.89 to 1.96 Å and 1 C at 2.07 Å. One F lies between the sites, with 2 Al at 1.78 to 1.89 Å and 2 O at 2.26 to 2.28 Å. A 6-fold site of Al is empty, 3.20 Å from the C, 1.24 Å from the Al and 2.05 Å from the F. A 4-fold site of O is empty, 2.49 Å from the C, 1.29 Å from the Al and 1.17 Å from the F. The two empty sites are 1.86 Å apart.", "point_group": "C1", "atoms_Å": {"C#1": "0.000 0.000 0.000", "F#2": "0.149 0.998 -2.603", "Al#3": "1.127 1.101 -1.120", "Al#4": "-1.536 -0.175 1.083", "Al#5": "-1.241 0.146 -1.648", "Al#6": "0.880 -1.570 -0.636", "Al#7": "0.751 1.186 1.427"}, "largest_force_left_eV/Å": 0.005}, "electrons_in_r²SCAN": {"net_spin_μB": 0, "least_gap_within_one_spin_at_the_k_point_eV": 3.15, "energies_of_other_net_spins_above_it_unrelaxed_with_80_sites_and_one_k_point_eV": {"2 μB": 3.23}}, "top_of_the_host's_phonon_bands_in_r²SCAN": "877 cm⁻¹, from the force constants of a perfect cell of 190 sites. Those lack the long-range field of the longest longitudinal optical waves, which may lie higher, or in a gap. Without that field a gap among the optical bands can also close, and a mode in it then isn't listed.", "local_modes": [{"r²SCAN_wavenumber_cm⁻¹": 1005, "degeneracy": 1, "lies": "15% above the host's phonon bands", "shares_of_its_kinetic_energy": {"C#1": 0.81, "Al#4": 0.06, "Al#6": 0.02}, "moves_for_a_longest_of_1": {"C#1": "0.71 -0.11 -0.70", "Al#3": "-0.07 -0.04 0.06", "Al#4": "-0.14 -0.01 0.11", "Al#6": "-0.07 0.07 0.05"}, "changes_of_bonds_with_those_moves": {"C#1–Al#4": 1.15, "C#1–Al#6": -0.75, "C#1–Al#3": -0.85, "C#1–Al#7": 0.32, "C#1–Al#5": -0.12}, "direction_of_C#1's_move": "46° from the c axis", "isotopes_in_r²SCAN": [{"change": "¹³C in place of ¹²C at C#1", "wavenumber_cm⁻¹": 973, "shift_cm⁻¹": -31.3}], "by_method_with_80_sites_and_one_k_point_cm⁻¹": {"r²SCAN": 1011, "HSE06": 1006, "PBEsol": 992, "RPBE": 1006}, "methods'_range_as_%_of_their_mean": 1.9}, {"r²SCAN_wavenumber_cm⁻¹": 900, "degeneracy": 1, "lies": "3% above the host's phonon bands, but so near them that the longest longitudinal optical waves, which the cell lacks, may reach it", "shares_of_its_kinetic_energy": {"C#1": 0.54, "Al#6": 0.04, "Al#3": 0.02}, "moves_for_a_longest_of_1": {"C#1": "0.30 0.94 0.16", "Al#3": "-0.07 -0.11 0.04", "Al#4": "-0.06 -0.07 0.04", "Al#5": "-0.01 -0.07 0.00", "Al#6": "0.04 -0.17 -0.06", "Al#7": "-0.04 -0.07 -0.03"}, "changes_of_bonds_with_those_moves": {"C#1–Al#4": 0.32, "C#1–Al#6": 0.87, "C#1–Al#3": -0.74, "C#1–Al#7": -0.86, "C#1–Al#5": 0.25}, "direction_of_C#1's_move": "81° from the c axis", "isotopes_in_r²SCAN": [{"change": "¹³C in place of ¹²C at C#1", "no_value": "It then mixes with other modes, or no longer counts as local."}], "by_method_with_80_sites_and_one_k_point_cm⁻¹": {"r²SCAN": 909, "HSE06": 908, "PBEsol": 889, "RPBE": 902}, "methods'_range_as_%_of_their_mean": 2.2}], "light_atoms_in_r²SCAN": [{"atom": "C#1", "neighbours_Å": {"Al#4": 1.888, "Al#6": 1.909, "Al#3": 1.932, "Al#7": 2.002, "Al#5": 2.068}, "principal_axes": [{"axis": "0.70 -0.12 -0.71", "force_constant_eV/Å²": 38.6, "own_wavenumber_cm⁻¹": 935, "quartiles_cm⁻¹": [1000, 1000, 1000]}, {"axis": "-0.35 -0.91 -0.20", "force_constant_eV/Å²": 29.1, "own_wavenumber_cm⁻¹": 813, "quartiles_cm⁻¹": [800, 900, 900]}, {"axis": "0.63 -0.39 0.68", "force_constant_eV/Å²": 17.4, "own_wavenumber_cm⁻¹": 628, "quartiles_cm⁻¹": [540, 640, 700]}]}, {"atom": "F#2", "neighbours_Å": {"Al#3": 1.779, "Al#5": 1.89}, "angle_between_them_°": 90, "principal_axes": [{"axis": "-0.27 0.07 -0.96", "force_constant_eV/Å²": 18.8, "own_wavenumber_cm⁻¹": 518, "quartiles_cm⁻¹": [290, 540, 650]}, {"axis": "0.92 -0.29 -0.27", "force_constant_eV/Å²": 12.2, "own_wavenumber_cm⁻¹": 417, "quartiles_cm⁻¹": [260, 350, 480]}, {"axis": "0.30 0.95 -0.01", "force_constant_eV/Å²": 8.32, "own_wavenumber_cm⁻¹": 345, "quartiles_cm⁻¹": [220, 250, 360]}]}], "bonds_by_method_with_80_sites_and_one_k_point_Å": {"mean from C#1 to Al#4, Al#6 and Al#3": {"r²SCAN": 1.908, "HSE06": 1.909, "PBEsol": 1.907, "RPBE": 1.904}, "F#2–Al#3": {"r²SCAN": 1.781, "HSE06": 1.782, "PBEsol": 1.801, "RPBE": 1.81}}, "host_crystal": {"primitive_cell_Å": ["-4.7596 0.0000 0.0000", "2.3798 -4.1219 0.0000", "-2.3798 1.3740 4.3321"], "supercell_matrices": {"190 sites": [[-2, -3, -1], [0, 2, -1], [3, 0, -1]], "80 sites": [[-2, -2, 0], [-2, 0, 0], [0, 0, -2]]}}, "run_times": ["r²SCAN relaxation, force constants and local modes, in VASP, in the small cell (80 atoms): 2,133 s on 16 vCPUs (AMD EPYC).", "r²SCAN relaxation, force constants and local modes, in VASP, in the main cell (190 atoms): 2,895 s on 32 vCPUs (AMD EPYC).", "r²SCAN relaxation and displacements, in VASP, in the small cell (80 atoms): 965 s on 16 vCPUs (AMD EPYC).", "HSE06 relaxation and displacements, in VASP, in the small cell (80 atoms): 1,083 s on 16 vCPUs (Intel Xeon).", "PBEsol relaxation and displacements, in VASP, in the small cell (80 atoms): 687 s on 16 vCPUs (AMD EPYC).", "RPBE relaxation and displacements, in VASP, in the small cell (80 atoms): 243 s on 16 vCPUs (Intel Xeon).", "r²SCAN single point at another spin, in VASP, in the small cell (80 atoms): 115 s on 16 vCPUs (AMD EPYC)."]}